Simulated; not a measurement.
{"formula": "La3RhAg", "space_group": "Pnma", "property": "plasma frequency and Fermi velocity", "method": {"name": "r²SCAN", "program": "The DFT code and BoltzTraP2 26.3.1", "known_error": "In our tests on 28 metals, its plasma frequencies missed the measured ones by 13% in the median and were mostly too high, most of all in the magnets Fe and FeSn, at 1.7 and 2.6 times the measured."}, "notes": ["BoltzTraP2 interpolated the bands from 1150 irreducible k-points. The sums over the Fermi surface are at 300 K, without spin–orbit coupling. The plasma frequency is Drude's, unscreened. All electrons are taken to have one mean free path λ, which isn't calculated. Correlations that make electrons heavier are left out."], "structure": {"cell": {"a": 8.254, "b": 4.926, "c": 14.358}, "sites": [["La", "4c", 0.0092, 0.25, 0.1117], ["La", "4c", 0.1449, 0.25, 0.518], ["La", "4c", 0.3302, 0.25, 0.7882], ["Rh", "4c", 0.189, 0.25, 0.9471], ["Ag", "4c", 0.3922, 0.25, 0.1695]], "relaxed_in": "r²SCAN", "starting_structure": "a guess, made by putting other elements into another crystal's structure, and relaxing or resizing it with learned potentials"}, "values": {"plasma_frequency_eV": 2.18, "rms_fermi_velocity_1e5_m_per_s": 2.36, "resistivity_times_mean_free_path_1e-16_ohm_m2": 26.5, "lowest_plasma_frequency_eV": 1.75, "highest_plasma_frequency_eV": 2.61, "resistivity_times_mean_free_path_along_best_axis_1e-16_ohm_m2": 19.5, "resistivity_times_mean_free_path_along_worst_axis_1e-16_ohm_m2": 40.2}, "ground_state": {"method": "r²SCAN", "program": "dft", "energy_above_hull_meV_per_atom": 7, "magnetic_order": "none"}, "notes_on_the_results": {"notes": ["The plasma frequency is 2.61 eV along b, 2.07 along c and 1.75 along a, with a root mean square of 2.18. On their own k-mesh, these sums have 0.95 states per eV and atom at the Fermi level.", "The resistivity times λ is 19.5 × 10⁻¹⁶ Ω m² along b, 27.1 along c and 40.2 along a, with a harmonic mean of 26.5."]}, "run_times": {"this_property": ["r²SCAN single point with band energies, 10 runs (20 atoms, 96 k-points): from 37 s (bands at 36 k-points) to 2.6 min (bands at 575 k-points) on 16 vCPUs, summing to 18 min.", "BoltzTraP2, band interpolation and Boltzmann transport, 5 runs (20 atoms, 12 bands): from 2 s (189 irreducible k-points) to 9 s (1,150 irreducible k-points) on 4 vCPUs (AMD EPYC), summing to 21 s.", "Together these used 4.8 vCPU-hours."]}}